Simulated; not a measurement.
{"material": "Pnnm FeSe₂(001) on R-3m Sb₂Te₃(0001)", "family": "junctions of semiconductors and insulators", "design": {"substrate": "Sb2Te3", "film": "FeSe2", "fit": 1}, "method": "One abrupt interface between two stoichiometric slabs in vacuum, at 0 K, with the film strained to the substrate. Indices are on the axes of each space group's standard setting. Each crystal was relaxed beforehand in r²SCAN+rVV10 in VASP. The learned potential PET-MAD ranked its faces and endings, and with D3 chose the arrangement, and but for magnetic metals and some other magnets set the film's thinning and inner displacements and each slab's far face, which DFT holds as they are. r²SCAN+rVV10 in our DFT code (PAW, 480 eV, dipole correction) relaxed up to 6 Å on each side of the interface, and the same atoms of each slab alone, for up to three pairs of endings. The values are those of the pair with the highest work of separation less the cost of its two cuts, which is the potential's less what the bare slabs gain in DFT. Band edges are those of the unstrained bulk crystals in HSE06, plus any spin–orbit shift, lined up by the atoms' potentials in each slab's middle, and followed to the interface along any field there. The spin–orbit shifts of Sb₂Te₃ are HSE06's own, on that build. They're how far the whole zone's edges move, against the mean potential, when the coupling is turned on. The spin–orbit shifts of FeSe₂ are from r²SCAN in VASP.", "check_against_measurements": {"summary": "The valence offsets were compared with published measurements on 103 pairs, whatever face was measured, and the conduction offsets on 40, many of them derived from measured gaps. They were 0.91 and 0.93 eV off (root mean square). Half of the valence offsets were within 0.38 eV, but 19 missed by over 1 eV, and the worst by 3.9 eV. Sorted afterwards, those with a face that is said to be made neutral by a partly filled plane, or with a warning of a field, did no better than predicting no change, and those with a gap of over 6 eV were about 1.2 eV off. The work and the dipole are unchecked. About a fifth of the library was added after this comparison: most of its magnets, ordered alloys and semimetals, every crystal of over 24 atoms, and those with Pr, Nd or a noble gas.", "properties": {"valence offset": {"bar": "missed, with a mean error in a change of 0.92 eV, against a bar of 0.35 and 1.76 for predicting no change", "least_change_taken_as_resolved": "0.95 eV"}, "conduction offset": {"bar": "missed, with a mean error in a change of 0.70 eV, against a bar of 0.35 and 1.42 for predicting no change", "least_change_taken_as_resolved": "0.95 eV"}}}, "known_limit": "Our DFT code often warns that a k-mesh, which is shifted off Γ, lacks the crystal's symmetry. For 107 bulk crystals with that warning, the HSE06 gaps were within 0.1 eV of VASP's. Its effect on the slabs is untested.", "warnings": ["Nothing tests how far the two crystals would react in time, or whether this interface could be grown. Other faces, endings or oxygen contents can give very different values."], "caution": "Some of these results are doubtful; see the notes after them.", "substrate": {"formula": "Sb2Te3", "space_group": "R-3m", "lattice_lengths_A": [4.282, 4.282, 31.137], "face": "(0001)", "cells_in_the_ending": 1, "outer_planes_before_relaxing": "Te, Sb at 1.7 Å", "on_the_relaxed_bare_face": "each element's outermost atom lies at a depth of 0.0 Å for Te and 1.7 Å for Sb", "hse06_gap_eV": null, "r2scan_rvv10_gap_without_spin_orbit_coupling_eV": 0.32, "spin_orbit_coupling_included": true, "bare_ionisation_energy_eV": null, "bare_electron_affinity_eV": null}, "film": {"formula": "FeSe2", "space_group": "Pnnm", "lattice_lengths_A": [4.77, 5.745, 3.572], "face": "(001)", "cells_in_the_ending": 1, "outer_planes_before_relaxing": "FeSe₂, FeSe₂ at 1.8 Å", "on_the_relaxed_bare_face": "each element's outermost atom lies at a depth of 0.0 Å for Se and 0.3 Å for Fe", "note": "The lattice lengths are the unstrained crystal's, and the bare levels the strained film's.", "hse06_gap_eV": 1.55, "r2scan_rvv10_gap_without_spin_orbit_coupling_eV": 0.79, "spin_orbit_coupling_included": true, "bare_ionisation_energy_eV": 5.63, "bare_electron_affinity_eV": 4.08}, "fit": "4 cells of FeSe₂(001) on 7 of Sb₂Te₃(0001), with [210] along [41-50], in 111.2 Å² and 261 atoms; the film is strained by +2.8% and −1.4% in the plane and −0.6% along its normal", "values": {"valence_offset_eV": null, "conduction_offset_eV": null, "work_of_separation_J_per_m2": 0.49, "shortest_distance_across_A": 2.63, "interface_dipole_eV": 0.37, "alignment": null}, "standard_errors": {}, "definitions": {"valence_offset_eV": "The film's valence edge less the substrate's.", "conduction_offset_eV": "The film's conduction edge less the substrate's.", "work_of_separation_J_per_m2": "The energy to part the interface into two relaxed slabs, with the film still strained.", "shortest_distance_across_A": "The shortest distance between an atom of the substrate and one of the film.", "interface_dipole_eV": "How far joining raises the film's levels against the substrate's, from where a common vacuum level puts them."}, "search": ["the learned potential PET-MAD, with D3's dispersion, relaxed 32 placings, and has a work of separation of 0.59 J/m² for this one", "Sb₂Te₃ ends, before relaxing and in one cell of its face, in Te, Sb at 1.7 Å", "FeSe₂ ends, before relaxing and in one cell of its face, in FeSe₂, FeSe₂ at 1.8 Å"], "other_endings": [], "bonding": "shortest distance across 2.63 Å (Fe–Te, the film's atom first); contacts within 1.17 times their covalent radii and 0.7 Å of both atoms' shortest: Fe–Te 3.6 per nm² at 2.63–2.83 Å", "structure": {"cell_A": [[-2.141, 11.125, 0.0], [-8.564, -7.417, 0.0], [0.0, 0.0, 67.2]], "symbols": "Te Sb Te Sb Te Te Sb Te Sb Te Te Sb Te Sb Te Te Sb Te Sb Te Te Sb Te Sb Te Te Sb Te Sb Te Te Sb Te Sb Te Te Sb Te Sb Te Te Sb Te Sb Te Te Sb Te Sb Te Te Sb Te Sb Te Te Sb Te Sb Te Te Sb Te Sb Te Te Sb Te Sb Te Te Sb Te Sb Te Te Sb Te Sb Te Te Sb Te Sb Te Te Sb Te Sb Te Te Sb Te Sb Te Te Sb Te Sb Te Te Sb Te Sb Te Fe Se Se Fe Se Se Fe Se Se Fe Se Se Fe Se Se Fe Se Se Fe Se Se Fe Se Se Fe Se Se Fe Se Se Fe Se Se Fe Se Se Fe Se Se Fe Se Se Fe Se Se Fe Se Se Fe Se Se Fe Se Se Fe Se Se Fe Se Se Fe Se Se Fe Se Se Fe Se Se Fe Se Se Fe Se Se Fe Se Se Fe Se Se Fe Se Se Fe Se Se Fe Se Se Fe Se Se Fe Se Se Fe Se Se Fe Se Se Fe Se Se Fe Se Se Fe Se Se Fe Se Se Fe Se Se Fe Se Se Fe Se Se Fe Se Se Fe Se Se Fe Se Se Fe Se Se Fe Se Se Fe Se Se Fe Se Se Fe Se Se Fe Se Se Fe Se Se Fe Se Se", "substrate_atoms": 105, "positions_from_the_learned_potential_A": [[-6.42, -3.71, 7.7], [-4.28, -2.47, 9.39], [-6.42, -1.23, 11.36], [-4.28, -0.0, 13.33], [-4.28, -2.47, 15.03], [-6.42, -1.24, 18.06], [-6.42, -3.71, 19.76], [-4.28, -2.47, 21.74], [-6.42, -1.24, 23.71], [-4.28, -0.0, 25.41], [-4.28, -2.47, 28.44], [-6.42, -1.24, 30.14], [-6.45, -3.7, 32.08], [-4.3, -2.48, 34.02], [-6.33, -1.15, 35.71], [-8.56, 0.0, 7.7], [-6.42, 1.24, 9.39], [-8.56, 2.47, 11.36], [-6.42, 3.71, 13.33], [-6.42, 1.24, 15.03], [-8.56, 2.47, 18.06], [-8.56, 0.0, 19.76], [-6.42, 1.24, 21.74], [-8.56, 2.47, 23.71], [-6.42, 3.71, 25.41], [-6.42, 1.24, 28.44], [-8.56, 2.47, 30.14], [-8.64, 0.01, 32.14], [-6.43, 1.25, 34.02], [-8.39, 2.62, 35.91], [-4.28, 0.0, 7.7], [-2.14, 1.24, 9.39], [-4.28, 2.47, 11.36], [-2.14, 3.71, 13.33], [-2.14, 1.24, 15.03], [-4.28, 2.47, 18.06], [-4.28, 0.0, 19.76], [-2.14, 1.24, 21.74], [-4.28, 2.47, 23.71], [-2.14, 3.71, 25.41], [-2.14, 1.24, 28.44], [-4.28, 2.47, 30.14], [-4.28, 0.04, 32.09], [-2.2, 1.13, 34.14], [-4.39, 2.41, 35.72], [-6.42, 3.71, 7.7], [-4.28, 4.95, 9.39], [-6.42, 6.18, 11.36], [-4.28, 7.42, 13.33], [-4.28, 4.94, 15.03], [-6.42, 6.18, 18.06], [-6.42, 3.71, 19.76], [-4.28, 4.94, 21.74], [-6.42, 6.18, 23.71], [-4.28, 7.42, 25.41], [-4.28, 4.94, 28.44], [-6.42, 6.18, 30.14], [-6.44, 3.74, 32.07], [-4.31, 4.85, 34.02], [-6.39, 6.22, 35.64], [-10.7, 3.71, 7.7], [-8.56, 4.95, 9.39], [-8.56, -4.94, 11.36], [-6.42, -3.71, 13.33], [-8.56, 4.94, 15.03], [-8.56, -4.94, 18.06], [-10.71, 3.71, 19.76], [-8.56, 4.94, 21.74], [-8.56, -4.94, 23.71], [-6.42, -3.71, 25.41], [-8.56, 4.94, 28.44], [-8.56, -4.94, 30.14], [-2.15, 11.1, 32.13], [-8.52, 4.92, 34.07], [-8.55, -4.91, 35.81], [-2.14, 3.71, 7.7], [-8.56, -2.47, 9.39], [-2.14, 6.18, 11.36], [-8.56, -0.0, 13.33], [-8.56, -2.47, 15.03], [-2.14, 6.18, 18.06], [-2.14, 3.71, 19.76], [-8.56, -2.47, 21.74], [-2.14, 6.18, 23.71], [-8.56, -0.0, 25.41], [-8.56, -2.47, 28.44], [-2.14, 6.18, 30.14], [-2.1, 3.64, 32.16], [-8.48, -2.5, 34.1], [-2.16, 6.05, 35.8], [-4.28, 7.42, 7.7], [-2.14, 8.66, 9.39], [-2.14, -1.23, 11.36], [-0.0, -0.0, 13.33], [-2.14, 8.65, 15.03], [-2.14, -1.24, 18.06], [-4.28, 7.42, 19.76], [-2.14, 8.65, 21.74], [-2.14, -1.24, 23.71], [-0.0, -0.0, 25.41], [-2.14, 8.65, 28.44], [-2.14, -1.24, 30.14], [-4.2, 7.43, 32.18], [-2.14, 8.57, 34.2], [-2.32, -1.42, 35.91], [-2.68, 6.19, 59.19], [-2.85, 0.85, 59.5], [-3.59, 4.12, 59.5], [-3.22, 2.48, 57.73], [-5.45, 1.89, 57.67], [-0.99, 3.06, 57.67], [-2.69, 6.19, 55.93], [-2.86, 0.94, 55.95], [-3.59, 4.02, 55.95], [-3.22, 2.48, 54.17], [-5.49, 1.9, 54.17], [-0.96, 3.06, 54.17], [-2.69, 6.19, 52.4], [-2.86, 0.94, 52.4], [-3.59, 4.02, 52.39], [-3.22, 2.48, 50.62], [-5.49, 1.9, 50.62], [-0.96, 3.06, 50.62], [-2.69, 6.19, 48.85], [-2.86, 0.94, 48.85], [-3.59, 4.02, 48.85], [-3.22, 2.48, 47.07], [-5.49, 1.9, 47.07], [-0.96, 3.06, 47.08], [-2.69, 6.19, 45.3], [-2.86, 0.94, 45.3], [-3.59, 4.02, 45.3], [-3.22, 2.48, 43.52], [-5.49, 1.9, 43.53], [-0.96, 3.06, 43.53], [-2.69, 6.19, 41.75], [-2.86, 0.94, 41.76], [-3.59, 4.03, 41.76], [-3.23, 2.49, 39.98], [-5.49, 1.89, 39.98], [-0.99, 3.07, 40.0], [-2.68, 6.2, 38.43], [-2.82, 0.91, 38.29], [-3.6, 4.13, 38.32], [-6.97, 2.48, 59.19], [-7.13, -2.86, 59.5], [-7.87, 0.41, 59.5], [-7.5, -1.23, 57.73], [-1.17, 5.6, 57.67], [-5.28, -0.64, 57.67], [-6.97, 2.48, 55.93], [-7.14, -2.77, 55.95], [-7.87, 0.31, 55.95], [-7.51, -1.23, 54.17], [-1.21, 5.61, 54.17], [-5.24, -0.65, 54.17], [-6.97, 2.48, 52.4], [-7.14, -2.77, 52.4], [-7.87, 0.32, 52.39], [-7.51, -1.23, 50.62], [-1.21, 5.61, 50.62], [-5.24, -0.65, 50.62], [-6.97, 2.48, 48.85], [-7.14, -2.77, 48.85], [-7.87, 0.32, 48.85], [-7.51, -1.23, 47.07], [-1.21, 5.61, 47.07], [-5.24, -0.65, 47.08], [-6.97, 2.48, 45.3], [-7.14, -2.77, 45.3], [-7.87, 0.32, 45.3], [-7.51, -1.23, 43.52], [-1.21, 5.61, 43.53], [-5.24, -0.65, 43.53], [-6.97, 2.48, 41.75], [-7.14, -2.77, 41.76], [-7.87, 0.31, 41.75], [-7.5, -1.23, 39.97], [-1.18, 5.6, 40.0], [-5.24, -0.64, 39.98], [-7.02, 2.47, 38.35], [-7.13, -2.88, 38.32], [-7.92, 0.35, 38.27], [-8.04, -4.93, 59.19], [-1.78, 8.27, 59.5], [-0.38, 0.41, 59.5], [-2.15, 9.9, 57.73], [-2.24, -1.81, 57.67], [-8.49, 3.06, 57.67], [-8.04, -4.94, 55.93], [-1.79, 8.36, 55.95], [-0.38, 0.31, 55.95], [-2.15, 9.9, 54.17], [-2.28, -1.81, 54.17], [-8.45, 3.06, 54.17], [-8.04, -4.93, 52.4], [-1.79, 8.36, 52.4], [-0.38, 0.32, 52.39], [-2.15, 9.9, 50.62], [-2.28, -1.81, 50.62], [-8.45, 3.06, 50.62], [-8.04, -4.93, 48.85], [-1.79, 8.36, 48.85], [-0.38, 0.32, 48.85], [-2.15, 9.9, 47.07], [-2.28, -1.81, 47.07], [-8.45, 3.06, 47.08], [-8.04, -4.93, 45.3], [-1.79, 8.36, 45.3], [-0.38, 0.32, 45.3], [-2.15, 9.9, 43.52], [-2.28, -1.81, 43.53], [-8.45, 3.06, 43.53], [-8.04, -4.94, 41.74], [-1.79, 8.35, 41.76], [-0.38, 0.32, 41.76], [-2.15, 9.9, 39.99], [-2.26, -1.8, 40.0], [-8.47, 3.04, 40.0], [-8.05, -4.95, 38.43], [-1.79, 8.3, 38.3], [-0.39, 0.36, 38.28], [-3.76, -1.23, 59.19], [-6.06, 4.56, 59.5], [-4.66, -3.3, 59.5], [-6.43, 6.19, 57.73], [-6.52, -5.52, 57.67], [-4.2, 6.77, 57.67], [-3.76, -1.23, 55.93], [-6.07, 4.65, 55.95], [-4.66, -3.39, 55.95], [-6.44, 6.19, 54.17], [-6.56, -5.51, 54.17], [-4.17, 6.77, 54.17], [-3.76, -1.22, 52.4], [-6.07, 4.65, 52.4], [-4.66, -3.39, 52.39], [-6.44, 6.19, 50.62], [-6.56, -5.51, 50.62], [-4.17, 6.77, 50.62], [-3.76, -1.22, 48.85], [-6.07, 4.65, 48.85], [-4.66, -3.39, 48.85], [-6.44, 6.19, 47.07], [-6.56, -5.51, 47.07], [-4.17, 6.77, 47.08], [-3.76, -1.22, 45.3], [-6.07, 4.65, 45.3], [-4.66, -3.39, 45.3], [-6.44, 6.19, 43.52], [-6.56, -5.51, 43.53], [-4.17, 6.77, 43.53], [-3.76, -1.22, 41.75], [-6.07, 4.64, 41.76], [-4.66, -3.39, 41.76], [-6.44, 6.19, 39.97], [-6.53, -5.55, 40.0], [-4.2, 6.79, 40.0], [-3.7, -1.22, 38.35], [-6.06, 4.55, 38.3], [-4.67, -3.29, 38.3]], "relaxed_positions_A": [[-6.42, -3.71, 7.7], [-4.28, -2.47, 9.39], [-6.42, -1.23, 11.36], [-4.28, 0.0, 13.33], [-4.28, -2.47, 15.03], [-6.42, -1.24, 18.06], [-6.42, -3.71, 19.76], [-4.28, -2.47, 21.74], [-6.42, -1.24, 23.71], [-4.28, 0.0, 25.41], [-4.28, -2.47, 28.44], [-6.42, -1.24, 30.14], [-6.43, -3.7, 32.07], [-4.28, -2.47, 34.04], [-6.29, -1.14, 35.73], [-8.56, 0.0, 7.7], [-6.42, 1.24, 9.39], [-8.56, 2.47, 11.36], [-6.42, 3.71, 13.33], [-6.42, 1.24, 15.03], [-8.56, 2.47, 18.06], [-8.56, 0.0, 19.76], [-6.42, 1.24, 21.74], [-8.56, 2.47, 23.71], [-6.42, 3.71, 25.41], [-6.42, 1.24, 28.44], [-8.56, 2.47, 30.14], [-8.64, -0.01, 32.11], [-6.42, 1.22, 34.02], [-8.4, 2.6, 35.91], [-4.28, 0.0, 7.7], [-2.14, 1.24, 9.39], [-4.28, 2.47, 11.36], [-2.14, 3.71, 13.33], [-2.14, 1.24, 15.03], [-4.28, 2.47, 18.06], [-4.28, 0.0, 19.76], [-2.14, 1.24, 21.74], [-4.28, 2.47, 23.71], [-2.14, 3.71, 25.41], [-2.14, 1.24, 28.44], [-4.28, 2.47, 30.14], [-4.28, 0.06, 32.08], [-2.2, 1.14, 34.18], [-4.41, 2.4, 35.72], [-6.42, 3.71, 7.7], [-4.28, 4.95, 9.39], [-6.42, 6.18, 11.36], [-4.28, 7.42, 13.33], [-4.28, 4.94, 15.03], [-6.42, 6.18, 18.06], [-6.42, 3.71, 19.76], [-4.28, 4.94, 21.74], [-6.42, 6.18, 23.71], [-4.28, 7.42, 25.41], [-4.28, 4.94, 28.44], [-6.42, 6.18, 30.14], [-6.45, 3.78, 32.11], [-4.31, 4.86, 34.02], [-6.39, 6.23, 35.66], [-10.7, 3.71, 7.7], [-8.56, 4.95, 9.39], [-8.56, -4.94, 11.36], [-6.42, -3.71, 13.33], [-8.56, 4.94, 15.03], [-8.56, -4.94, 18.06], [-10.71, 3.71, 19.76], [-8.56, 4.94, 21.74], [-8.56, -4.94, 23.71], [-6.42, -3.71, 25.41], [-8.56, 4.94, 28.44], [-8.56, -4.94, 30.14], [-2.15, 11.08, 32.17], [-8.54, 4.91, 34.09], [-8.63, -4.86, 35.87], [-2.14, 3.71, 7.7], [-8.56, -2.47, 9.39], [-2.14, 6.18, 11.36], [-8.56, 0.0, 13.33], [-8.56, -2.47, 15.03], [-2.14, 6.18, 18.06], [-2.14, 3.71, 19.76], [-8.56, -2.47, 21.74], [-2.14, 6.18, 23.71], [-8.56, 0.0, 25.41], [-8.56, -2.47, 28.44], [-2.14, 6.18, 30.14], [-2.11, 3.63, 32.16], [-8.51, -2.5, 34.11], [-2.11, 6.04, 35.86], [-4.28, 7.42, 7.7], [-2.14, 8.66, 9.39], [-2.14, -1.23, 11.36], [0.0, 0.0, 13.33], [-2.14, 8.65, 15.03], [-2.14, -1.24, 18.06], [-4.28, 7.42, 19.76], [-2.14, 8.65, 21.74], [-2.14, -1.24, 23.71], [0.0, 0.0, 25.41], [-2.14, 8.65, 28.44], [-2.14, -1.24, 30.14], [-4.2, 7.43, 32.14], [-2.13, 8.56, 34.23], [-2.29, -1.44, 35.95], [-2.69, 6.18, 59.22], [-2.85, 0.84, 59.53], [-3.59, 4.11, 59.53], [-3.22, 2.47, 57.76], [-5.45, 1.89, 57.69], [-0.99, 3.06, 57.69], [-2.69, 6.18, 55.96], [-2.86, 0.93, 55.97], [-3.59, 4.01, 55.97], [-3.23, 2.47, 54.2], [-5.5, 1.89, 54.2], [-0.96, 3.05, 54.2], [-2.69, 6.18, 52.42], [-2.86, 0.93, 52.42], [-3.59, 4.02, 52.42], [-3.23, 2.47, 50.65], [-5.5, 1.89, 50.65], [-0.96, 3.05, 50.65], [-2.69, 6.18, 48.88], [-2.86, 0.93, 48.87], [-3.59, 4.02, 48.87], [-3.23, 2.47, 47.1], [-5.5, 1.89, 47.1], [-0.96, 3.05, 47.1], [-2.69, 6.18, 45.33], [-2.86, 0.93, 45.32], [-3.59, 4.02, 45.32], [-3.23, 2.47, 43.55], [-5.5, 1.89, 43.55], [-0.96, 3.05, 43.55], [-2.69, 6.18, 41.79], [-2.87, 0.94, 41.78], [-3.58, 4.02, 41.78], [-3.22, 2.48, 40.0], [-5.49, 1.88, 40.01], [-0.97, 3.05, 40.03], [-2.7, 6.21, 38.44], [-2.82, 0.92, 38.26], [-3.59, 4.11, 38.3], [-6.97, 2.47, 59.22], [-7.14, -2.87, 59.53], [-7.87, 0.4, 59.53], [-7.5, -1.24, 57.76], [-1.17, 5.6, 57.69], [-5.28, -0.65, 57.69], [-6.97, 2.47, 55.96], [-7.14, -2.78, 55.97], [-7.87, 0.31, 55.97], [-7.51, -1.23, 54.2], [-1.21, 5.6, 54.2], [-5.24, -0.65, 54.2], [-6.97, 2.48, 52.42], [-7.14, -2.78, 52.42], [-7.87, 0.31, 52.42], [-7.51, -1.23, 50.65], [-1.21, 5.6, 50.65], [-5.24, -0.65, 50.65], [-6.97, 2.48, 48.88], [-7.14, -2.78, 48.87], [-7.87, 0.31, 48.87], [-7.51, -1.23, 47.1], [-1.21, 5.6, 47.1], [-5.24, -0.65, 47.1], [-6.97, 2.48, 45.33], [-7.14, -2.78, 45.32], [-7.87, 0.31, 45.32], [-7.51, -1.23, 43.55], [-1.21, 5.6, 43.55], [-5.24, -0.65, 43.55], [-6.97, 2.47, 41.78], [-7.15, -2.78, 41.78], [-7.87, 0.3, 41.78], [-7.51, -1.24, 40.0], [-1.2, 5.61, 40.03], [-5.25, -0.64, 40.01], [-7.02, 2.45, 38.38], [-7.13, -2.87, 38.3], [-7.93, 0.31, 38.24], [-8.04, -4.94, 59.22], [-1.78, 8.26, 59.53], [-0.38, 0.4, 59.53], [-2.15, 9.89, 57.76], [-2.24, -1.82, 57.69], [-8.49, 3.06, 57.69], [-8.04, -4.94, 55.96], [-1.79, 8.35, 55.97], [-0.38, 0.31, 55.97], [-2.15, 9.89, 54.2], [-2.28, -1.81, 54.2], [-8.45, 3.05, 54.2], [-8.04, -4.94, 52.42], [-1.79, 8.35, 52.42], [-0.38, 0.31, 52.42], [-2.15, 9.89, 50.65], [-2.28, -1.81, 50.65], [-8.45, 3.05, 50.65], [-8.04, -4.94, 48.88], [-1.79, 8.35, 48.87], [-0.38, 0.31, 48.87], [-2.15, 9.89, 47.1], [-2.28, -1.81, 47.1], [-8.45, 3.05, 47.1], [-8.04, -4.94, 45.33], [-1.79, 8.35, 45.32], [-0.38, 0.31, 45.32], [-2.15, 9.89, 43.55], [-2.28, -1.81, 43.55], [-8.45, 3.05, 43.55], [-8.05, -4.94, 41.79], [-1.79, 8.35, 41.78], [-0.38, 0.31, 41.78], [-2.16, 9.89, 40.02], [-2.27, -1.79, 40.04], [-8.47, 3.03, 40.03], [-8.04, -4.97, 38.43], [-1.8, 8.33, 38.27], [-0.38, 0.32, 38.26], [-3.76, -1.23, 59.22], [-6.07, 4.55, 59.53], [-4.66, -3.31, 59.53], [-6.43, 6.18, 57.76], [-6.52, -5.53, 57.69], [-4.21, 6.76, 57.69], [-3.76, -1.24, 55.96], [-6.07, 4.64, 55.97], [-4.66, -3.4, 55.97], [-6.44, 6.18, 54.2], [-6.57, -5.52, 54.2], [-4.17, 6.76, 54.2], [-3.76, -1.23, 52.42], [-6.07, 4.64, 52.42], [-4.66, -3.4, 52.42], [-6.44, 6.18, 50.65], [-6.57, -5.52, 50.65], [-4.17, 6.76, 50.65], [-3.76, -1.23, 48.88], [-6.07, 4.64, 48.87], [-4.66, -3.4, 48.87], [-6.44, 6.18, 47.1], [-6.57, -5.52, 47.1], [-4.17, 6.76, 47.1], [-3.76, -1.23, 45.33], [-6.07, 4.64, 45.32], [-4.66, -3.4, 45.32], [-6.44, 6.18, 43.55], [-6.57, -5.52, 43.55], [-4.17, 6.76, 43.55], [-3.76, -1.23, 41.78], [-6.07, 4.63, 41.78], [-4.66, -3.4, 41.78], [-6.44, 6.18, 39.99], [-6.54, -5.55, 40.05], [-4.19, 6.79, 40.05], [-3.71, -1.21, 38.37], [-6.07, 4.54, 38.3], [-4.68, -3.3, 38.32]], "largest_force_eV_per_A": 0.041}, "notes_on_the_results": {"warnings": ["Over the whole zone, and with spin–orbit coupling, HSE06 leaves Sb₂Te₃ next to no gap, so it has no band edges to line up.", "Alone, the slab of FeSe₂ has states deep in its gap, as a face that isn't fully reconstructed does. Its bare levels, the dipole and the work may therefore be far from a real surface's, and so may the line-up where the crystals hardly bond.", "The joined cell has next to no gap in r²SCAN, so the offsets depend on how the states there are filled.", "The comparison with measurements had no search of the whole zone, and took every spin–orbit shift from r²SCAN, so it doesn't test how the edges of FeSe₂ are found here."], "why_null": "Values of hse06_gap_eV, bare_ionisation_energy_eV, bare_electron_affinity_eV, valence_offset_eV, conduction_offset_eV and alignment that aren't known to be sound are left out."}, "run_times": ["structure search with the learned potential PET-MAD and D3 (261 atoms): 296 s on 16 vCPUs (Intel Xeon).", "r²SCAN+rVV10 potentials and edges of a bulk crystal in our DFT code, 2 runs (5 to 6 atoms): 5 to 6 s each on 16 vCPUs (AMD EPYC).", "HSE06 band edges of a bulk crystal in our DFT code, 2 runs (5 to 6 atoms): 10 to 12 s each on 16 vCPUs (AMD EPYC).", "r²SCAN+rVV10 relaxation of a slab in our DFT code (261 atoms): 947 s on 60 vCPUs (Intel Xeon).", "r²SCAN+rVV10 single point of a slab in our DFT code (261 atoms): 492 s on 60 vCPUs (Intel Xeon).", "r²SCAN+rVV10 relaxation of a slab in our DFT code, 2 runs (105 to 156 atoms): 154 to 568 s each on 16 vCPUs (Intel Xeon).", "r²SCAN+rVV10 single point of a slab in our DFT code, 2 runs (105 to 156 atoms): 154 to 223 s each on 16 vCPUs (Intel Xeon).", "r²SCAN+rVV10 relaxation of a slab in our DFT code, with no result as it stopped with an error, 2 runs: 642 to 696 s each on 16 vCPUs (Intel Xeon).", "r²SCAN+rVV10 single point of a slab in our DFT code, with no result as it stopped with an error, 2 runs: 357 to 360 s each on 16 vCPUs (Intel Xeon).", "HSE06 band edges of Sb₂Te₃, at listed points and over the zone, in our DFT code (5 atoms): 10 s on 16 vCPUs (AMD EPYC).", "HSE06 band edges of Sb₂Te₃ over the zone, without and with spin–orbit coupling, each started from r²SCAN, in our DFT code (5 atoms): 398 s on 16 vCPUs (Intel Xeon).", "HSE06 band edges of FeSe₂, at listed points and over the zone, in our DFT code (6 atoms): 11 s on 16 vCPUs (AMD EPYC)."]}